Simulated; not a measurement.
{"material": "Fm-3m PaAs(100) on Fm-3m LaP(100)", "family": "metals on semiconductors and insulators", "design": {"substrate": "LaP", "film": "PaAs", "fit": 1}, "method": "One abrupt interface between two stoichiometric slabs in vacuum, at 0 K, with the film strained to the substrate. Indices are on the axes of each space group's standard setting. Each crystal was relaxed beforehand in r²SCAN+rVV10 in VASP. The learned potential PET-MAD ranked its faces and endings, and with D3 chose the arrangement, and but for magnetic metals and some other magnets set the film's thinning and inner displacements and each slab's far face, which DFT holds as they are. r²SCAN+rVV10 in our DFT code (PAW, 480 eV, dipole correction) relaxed up to 6 Å on each side of the interface, and the same atoms of each slab alone, for up to three pairs of endings. The values are those of the pair with the highest work of separation less the cost of its two cuts, which is the potential's less what the bare slabs gain in DFT. Band edges are those of the unstrained bulk crystals in HSE06, plus any spin–orbit shift from r²SCAN in VASP, lined up by the atoms' potentials in each slab's middle, and followed to the interface along any field there.", "check_against_measurements": {"summary": "The barriers were compared with published measurements on 249 pairs, whatever face was measured and with a pair's two barriers related by its measured gap, and were 0.45 eV off for electrons and 0.53 for holes (root mean square), with the largest misses on wide gaps. Their differences between two substrates under one metal beat predicting none, though for electrons only narrowly without the gaps of over 5 eV, but those between two metals on one substrate didn't: they were 0.44 eV off against 0.38, though 70% of those measured at 0.2 eV or more had the right sign. The works were compared with those of 62 pairs, mostly from liquid drops on ceramics or glass and then raised by 28% (the median by which the solid metals' calculated surface energies exceed their liquids' measured surface tensions), and were 0.76 J/m² too high on average, most of all on nitrides, SiC and diamond, and their differences were worse than predicting none (1.04 against 0.54 J/m²). The dipole is unchecked. Where two metals' barriers were calculated to differ by 0.65 eV or more, the measured difference was typically a third of that, so a ranking of metals is the calculation's, and may not hold in real contacts. The 25 electron barriers that were calculated at 0.6 eV or less, with 1.5 eV or more for holes, were 0.5 eV too low on average. About a fifth of the library was added after this comparison: most of its magnets, ordered alloys and semimetals, every crystal of over 24 atoms, and those with Pr, Nd or a noble gas. Eleven electron barriers with those metals, seven of them Cr's, were then 0.77 eV off, or 0.43 without Cr on BN, which was 2.2 eV too low. Three more were stopped unfinished.", "properties": {"electron barrier": {"bar": "missed, with an error in a change of substrate of 0.63 eV, against a bar of 0.40 and 1.31 for predicting no change", "least_change_taken_as_resolved": "0.65 eV"}, "hole barrier": {"bar": "missed, with an error in a change of substrate of 0.80 eV, against a bar of 0.40 and 1.71 for predicting no change", "least_change_taken_as_resolved": "0.8 eV"}}, "failed": {"a barrier's change between two metals on one substrate": "an error of 0.44 eV, against a bar of 0.40 and 0.38 for predicting no change", "work of separation": "an error in a change of 1.04 J/m², against a bar of 0.45 and 0.54 for predicting no change"}}, "known_limit": "Against measurements of liquid metals on crystals with a gap, this method's works of separation did worse than predicting no change. They are those of ideal, clean faces, and can be many times the measured ones, above all on diamond, SiC and nitrides. Our DFT code often warns that a k-mesh, which is shifted off Γ, lacks the crystal's symmetry. For 107 bulk crystals with that warning, the HSE06 gaps were within 0.1 eV of VASP's. Its effect on the slabs is untested.", "warnings": ["Nothing tests how far the two crystals would react in time, or whether this interface could be grown. Other faces, endings or oxygen contents can give very different values."], "caution": "Some of these results are doubtful; see the notes after them.", "substrate": {"formula": "LaP", "space_group": "Fm-3m", "lattice_lengths_A": [6.05, 6.05, 6.05], "face": "(100)", "cells_in_the_ending": 1, "outer_planes_before_relaxing": "LaP, LaP at 3.0 Å", "on_the_relaxed_bare_face": "each element's outermost atom lies at a depth of 0.0 Å for P and 0.0 Å for La", "hse06_gap_eV": 0.07, "r2scan_rvv10_gap_without_spin_orbit_coupling_eV": 0.05, "spin_orbit_coupling_included": true, "bare_ionisation_energy_eV": 3.97, "bare_electron_affinity_eV": 3.89}, "film": {"formula": "PaAs", "space_group": "Fm-3m", "lattice_lengths_A": [5.767, 5.767, 5.767], "face": "(100)", "cells_in_the_ending": 1, "outer_planes_before_relaxing": "PaAs, PaAs at 2.9 Å", "on_the_relaxed_bare_face": "each element's outermost atom lies at a depth of 0.0 Å for As and 0.3 Å for Pa", "note": "The lattice lengths are the unstrained crystal's, and the bare levels the strained film's.", "bare_work_function_eV": 3.29}, "fit": "1 cell of PaAs(100) on 1 of LaP(100), with [01-1] along [011], in 18.3 Å² and 24 atoms; the film is strained by +4.9% and +4.9% in the plane and −1.5% along its normal", "values": {"electron_barrier_eV": -0.41, "hole_barrier_eV": 0.48, "work_of_separation_J_per_m2": 2.26, "shortest_distance_across_A": 2.77, "interface_dipole_eV": -0.2}, "standard_errors": {"electron_barrier_eV": 0.41, "hole_barrier_eV": 0.41, "interface_dipole_eV": 0.41}, "definitions": {"electron_barrier_eV": "The substrate's conduction edge less the Fermi level.", "hole_barrier_eV": "The Fermi level less the substrate's valence edge.", "work_of_separation_J_per_m2": "The energy to part the interface into two relaxed slabs, with the film still strained.", "shortest_distance_across_A": "The shortest distance between an atom of the substrate and one of the film.", "interface_dipole_eV": "How far joining raises the film's levels against the substrate's, from where a common vacuum level puts them.", "standard_errors": "Rough allowances for tied endings, a field in a slab, charge in r²SCAN's bands or a semimetal's gap on the k-mesh. They aren't statistical, and leave out the method's own error."}, "search": ["the learned potential PET-MAD, with D3's dispersion, relaxed 32 placings, and has a work of separation of 2.26 J/m² for this one", "LaP ends, before relaxing and in one cell of its face, in LaP, LaP at 3.0 Å", "PaAs ends, before relaxing and in one cell of its face, in PaAs, PaAs at 2.9 Å"], "other_endings": [], "bonding": "shortest distance across 2.77 Å (Pa–P, the film's atom first); contacts within 1.17 times their covalent radii and 0.7 Å of both atoms' shortest: Pa–P 5.5 per nm² at 2.77 Å, As–La 5.5 per nm² at 2.98 Å", "structure": {"cell_A": [[4.278, 0.0, 0.0], [0.0, 4.278, 0.0], [0.0, 0.0, 46.08]], "symbols": "La P La P La P La P La P La P La P La P Pa As Pa As Pa As Pa As", "substrate_atoms": 16, "positions_from_the_learned_potential_A": [[2.14, 2.15, 6.81], [4.28, 0.01, 6.76], [0.0, 0.01, 9.76], [2.13, 2.14, 9.72], [2.14, 2.14, 12.74], [0.0, 0.0, 12.74], [0.0, 0.0, 15.76], [2.14, 2.14, 15.76], [2.14, 2.14, 18.79], [0.0, 0.0, 18.79], [0.0, 0.0, 21.81], [2.14, 2.14, 21.81], [2.14, 2.14, 24.78], [4.27, 4.27, 24.8], [4.28, 4.27, 27.73], [2.13, 2.13, 27.89], [4.27, 4.25, 39.02], [2.13, 2.09, 39.32], [2.12, 2.23, 36.39], [4.25, 0.09, 36.32], [4.27, 0.07, 33.51], [2.12, 2.21, 33.54], [2.14, 2.13, 30.67], [4.27, 4.26, 30.68]], "relaxed_positions_A": [[2.14, 2.15, 6.81], [4.28, 0.01, 6.76], [0.0, 0.01, 9.76], [2.13, 2.14, 9.72], [2.14, 2.14, 12.74], [0.0, 0.0, 12.74], [0.0, 0.0, 15.76], [2.14, 2.14, 15.76], [2.14, 2.14, 18.79], [0.0, 0.0, 18.79], [0.0, 0.0, 21.81], [2.14, 2.14, 21.81], [2.14, 2.15, 24.8], [4.27, 4.28, 24.83], [4.27, 4.29, 27.78], [2.13, 2.16, 27.94], [4.28, 4.17, 39.14], [2.14, 2.0, 39.43], [2.13, 2.14, 36.5], [4.26, 0.0, 36.43], [4.27, 0.02, 33.62], [2.13, 2.16, 33.61], [2.13, 2.16, 30.71], [4.27, 4.3, 30.75]], "largest_force_eV_per_A": 0.014}, "notes_on_the_results": {"warnings": ["r²SCAN all but closes LaP's gap, so its edges are less sure.", "The Fermi level has reached r²SCAN's own conduction band, whose carriers hold it back, so the barriers are less sure. The edges are read just behind the relaxed atoms.", "A negative barrier's size isn't reliable, since the edges were corrected after the charge had settled, and the k-mesh misses the band's extremum. It means that there is little or no barrier, and that the other is about the gap."]}, "run_times": ["structure search with the learned potential PET-MAD and D3 (24 atoms): 61 s on 16 vCPUs (AMD EPYC).", "r²SCAN+rVV10 potentials and edges of a bulk crystal in our DFT code (2 atoms): 5 s on 16 vCPUs (AMD EPYC).", "HSE06 band edges of a bulk crystal in our DFT code (2 atoms): 6 s on 16 vCPUs (AMD EPYC).", "r²SCAN+rVV10 relaxation of a slab in our DFT code, 2 runs (8 to 24 atoms): 57 to 324 s each on 16 vCPUs (Intel Xeon).", "r²SCAN+rVV10 single point of a slab in our DFT code, 2 runs (8 to 24 atoms): 39 to 285 s each on 16 vCPUs (Intel Xeon).", "r²SCAN+rVV10 relaxation of a slab in our DFT code (16 atoms): 44 s on 16 vCPUs (Intel Xeon).", "r²SCAN+rVV10 single point of a slab in our DFT code (16 atoms): 34 s on 16 vCPUs (Intel Xeon)."]}